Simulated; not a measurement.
{"series": "Au clusters on Ru(0001), with a full layer of H in fcc hollows", "what_changes": "the number of atoms", "about": "These values are gathered from the members' own records, and the series may have further members that aren't given here. A pair of members is compared in the methods that have both. The methods disagree on it if two put it in opposite orders, each by more than any stated margin, and it's otherwise too close to tell if one is within that margin. Signs are counted likewise. A percentage is null where the mean size is within the margin. Agreement between methods doesn't show that they're right.", "quantities": [{"quantity": "binding of the last atom, against a lone adatom, in eV", "methods_and_checks": ["Slab DFT in our DFT code, on the lowest flat and heaped clusters that a search with learned potentials and DFT found. Each semilocal method relaxed those, and any hybrid's or VASP's values are single points. A positive binding is a gain. One that breaks or much stretches a bond of the slab counts as reacted, and is used only where no other was found, or where most clusters react. A cluster is heaped if an atom sits on top of others, or stands over 1.2 Å above one and clearly further from the slab, so an upright one counts. Any other is called flat, and can be tilted, puckered or even three-dimensional. Either may be a saddle. This method missed our own marks against measurements. In r²SCAN+rVV10, dimers' binding on metals had a median error of 47% (0.09 eV; always guessing the measured median gives 34%), too strong in 6 of 14, with the right sign in 10 of 11 changes over 0.1 eV. Lone atoms' binding, nearly all on metals, had a median error of 26% (0.53 eV; always guessing the measured median gives 15%), too strong in 21 of 26, with the right sign in 48 of 62 changes over 0.1 eV. Whether the flat cluster of six is the lower gave the observed wetting in 50 of 59 pairs, and wrongly said 'wets' in 9 and 'does not wet' in 0, while guessing that metals alone are wetted gets 50. No nitride, silica or passivated face was among these. The search can miss a form's lowest cluster, and the slab, its mesh or a sheet's cell can be too small. A search of twice the effort from another seed, on 25 random pairs whose surface mostly stays intact, ended over 0.1 eV lower for 8 of 129 structures and as much higher for 1 (by at most 1.2 eV, or 11% of that one's binding against free atoms). It found 6 forms that the first hadn't, and missed 3. With a denser mesh (and a metal one layer thicker) or a wider sheet, the binding per atom of 12 clusters of four against free atoms moved by at most 0.09 eV (2%). Heaped less flat moved by at most 0.11 eV (10% of its mean size), but for one case whose new search missed the lowest heap, by 2.0 eV."], "members": [{"member": "2 atoms", "note": "A reacted structure lies 0.6 eV lower in r²SCAN+rVV10. Its own record lists doubts.", "r²SCAN+rVV10": 0.16, "RPBE": 0.64, "PBEsol": 0.13}, {"member": "3 atoms", "note": "Its own record lists doubts.", "r²SCAN+rVV10": 1.51, "RPBE": 1.03, "PBEsol": 1.53}, {"member": "4 atoms", "note": "Its own record lists doubts.", "r²SCAN+rVV10": 1.04, "RPBE": 0.61, "PBEsol": 0.96}, {"member": "5 atoms", "note": "Its flat form's atoms differ in height by 1.1 Å, so that form isn't a level layer. A reacted structure lies 0.4 eV lower in r²SCAN+rVV10. Its own record lists doubts.", "r²SCAN+rVV10": 0.61, "RPBE": 0.33, "PBEsol": 0.57}, {"member": "6 atoms", "note": "A reacted structure lies 0.5 eV lower in r²SCAN+rVV10. Its own record lists doubts.", "r²SCAN+rVV10": 0.86, "RPBE": 0.42, "PBEsol": 0.79}], "agreement": {"margin": 0.05, "all methods": {"on_each_member's_sign": {"agree": 5, "disagree": 0}, "on_each_pair's_order": {"agree": 7, "disagree": 2, "too_close_to_tell": 1}}, "RPBE against r²SCAN+rVV10": {"on_each_member's_sign": {"agree": 5, "disagree": 0}, "on_each_pair's_order": {"agree": 7, "disagree": 2, "too_close_to_tell": 1}, "mean_difference": -0.23, "mean_absolute_difference_as_percent_of_the_mean_size": 50.5, "mean_absolute_difference_in_changes_between_members_as_percent_of_their_mean_size": 66.5}, "PBEsol against r²SCAN+rVV10": {"on_each_member's_sign": {"agree": 5, "disagree": 0}, "on_each_pair's_order": {"agree": 10, "disagree": 0}, "mean_difference": -0.04, "mean_absolute_difference_as_percent_of_the_mean_size": 5.7, "mean_absolute_difference_in_changes_between_members_as_percent_of_their_mean_size": 7.7}}}, {"quantity": "energy per atom over the bulk metal, in eV", "methods_and_checks": ["Slab DFT in our DFT code, on the lowest flat and heaped clusters that a search with learned potentials and DFT found. Each semilocal method relaxed those, and any hybrid's or VASP's values are single points. A positive binding is a gain. One that breaks or much stretches a bond of the slab counts as reacted, and is used only where no other was found, or where most clusters react. A cluster is heaped if an atom sits on top of others, or stands over 1.2 Å above one and clearly further from the slab, so an upright one counts. Any other is called flat, and can be tilted, puckered or even three-dimensional. Either may be a saddle. This method missed our own marks against measurements. In r²SCAN+rVV10, dimers' binding on metals had a median error of 47% (0.09 eV; always guessing the measured median gives 34%), too strong in 6 of 14, with the right sign in 10 of 11 changes over 0.1 eV. Lone atoms' binding, nearly all on metals, had a median error of 26% (0.53 eV; always guessing the measured median gives 15%), too strong in 21 of 26, with the right sign in 48 of 62 changes over 0.1 eV. Whether the flat cluster of six is the lower gave the observed wetting in 50 of 59 pairs, and wrongly said 'wets' in 9 and 'does not wet' in 0, while guessing that metals alone are wetted gets 50. No nitride, silica or passivated face was among these. The search can miss a form's lowest cluster, and the slab, its mesh or a sheet's cell can be too small. A search of twice the effort from another seed, on 25 random pairs whose surface mostly stays intact, ended over 0.1 eV lower for 8 of 129 structures and as much higher for 1 (by at most 1.2 eV, or 11% of that one's binding against free atoms). It found 6 forms that the first hadn't, and missed 3. With a denser mesh (and a metal one layer thicker) or a wider sheet, the binding per atom of 12 clusters of four against free atoms moved by at most 0.09 eV (2%). Heaped less flat moved by at most 0.11 eV (10% of its mean size), but for one case whose new search missed the lowest heap, by 2.0 eV."], "members": [{"member": "2 atoms", "note": "A reacted structure lies 0.6 eV lower in r²SCAN+rVV10. Its own record lists doubts.", "r²SCAN+rVV10": 1.52, "RPBE": 0.86, "PBEsol": 1.4}, {"member": "3 atoms", "note": "Its own record lists doubts.", "r²SCAN+rVV10": 1.04, "RPBE": 0.63, "PBEsol": 0.91}, {"member": "4 atoms", "note": "Its own record lists doubts.", "r²SCAN+rVV10": 0.92, "RPBE": 0.61, "PBEsol": 0.81}, {"member": "5 atoms", "note": "Its flat form's atoms differ in height by 1.1 Å, so that form isn't a level layer. A reacted structure lies 0.4 eV lower in r²SCAN+rVV10. Its own record lists doubts.", "r²SCAN+rVV10": 0.94, "RPBE": 0.66, "PBEsol": 0.82}, {"member": "6 atoms", "note": "A reacted structure lies 0.5 eV lower in r²SCAN+rVV10. Its own record lists doubts.", "r²SCAN+rVV10": 0.9, "RPBE": 0.68, "PBEsol": 0.8}], "agreement": {"margin": 0.04, "all methods": {"on_each_member's_sign": {"agree": 5, "disagree": 0}, "on_each_pair's_order": {"agree": 4, "disagree": 1, "too_close_to_tell": 5}}, "RPBE against r²SCAN+rVV10": {"on_each_member's_sign": {"agree": 5, "disagree": 0}, "on_each_pair's_order": {"agree": 4, "disagree": 1, "too_close_to_tell": 5}, "mean_difference": -0.376, "mean_absolute_difference_as_percent_of_the_mean_size": 35.3, "mean_absolute_difference_in_changes_between_members_as_percent_of_their_mean_size": 74.3}, "PBEsol against r²SCAN+rVV10": {"on_each_member's_sign": {"agree": 5, "disagree": 0}, "on_each_pair's_order": {"agree": 7, "disagree": 0, "too_close_to_tell": 3}, "mean_difference": -0.116, "mean_absolute_difference_as_percent_of_the_mean_size": 10.9, "mean_absolute_difference_in_changes_between_members_as_percent_of_their_mean_size": 5.1}}}, {"quantity": "heaped less flat, for the whole cluster (positive if flat is lower), in eV", "methods_and_checks": ["Slab DFT in our DFT code, on the lowest flat and heaped clusters that a search with learned potentials and DFT found. Each semilocal method relaxed those, and any hybrid's or VASP's values are single points. A positive binding is a gain. One that breaks or much stretches a bond of the slab counts as reacted, and is used only where no other was found, or where most clusters react. A cluster is heaped if an atom sits on top of others, or stands over 1.2 Å above one and clearly further from the slab, so an upright one counts. Any other is called flat, and can be tilted, puckered or even three-dimensional. Either may be a saddle. This method missed our own marks against measurements. In r²SCAN+rVV10, dimers' binding on metals had a median error of 47% (0.09 eV; always guessing the measured median gives 34%), too strong in 6 of 14, with the right sign in 10 of 11 changes over 0.1 eV. Lone atoms' binding, nearly all on metals, had a median error of 26% (0.53 eV; always guessing the measured median gives 15%), too strong in 21 of 26, with the right sign in 48 of 62 changes over 0.1 eV. Whether the flat cluster of six is the lower gave the observed wetting in 50 of 59 pairs, and wrongly said 'wets' in 9 and 'does not wet' in 0, while guessing that metals alone are wetted gets 50. No nitride, silica or passivated face was among these. The search can miss a form's lowest cluster, and the slab, its mesh or a sheet's cell can be too small. A search of twice the effort from another seed, on 25 random pairs whose surface mostly stays intact, ended over 0.1 eV lower for 8 of 129 structures and as much higher for 1 (by at most 1.2 eV, or 11% of that one's binding against free atoms). It found 6 forms that the first hadn't, and missed 3. With a denser mesh (and a metal one layer thicker) or a wider sheet, the binding per atom of 12 clusters of four against free atoms moved by at most 0.09 eV (2%). Heaped less flat moved by at most 0.11 eV (10% of its mean size), but for one case whose new search missed the lowest heap, by 2.0 eV."], "members": [{"member": "3 atoms", "note": "Its own record lists doubts.", "r²SCAN+rVV10": 0.01, "RPBE": -0.52, "PBEsol": 0.09}, {"member": "4 atoms", "note": "Its own record lists doubts.", "r²SCAN+rVV10": -0.44, "RPBE": -0.77, "PBEsol": -0.41}, {"member": "5 atoms", "note": "Its flat form's atoms differ in height by 1.1 Å, so that form isn't a level layer. A reacted structure lies 0.4 eV lower in r²SCAN+rVV10. Its own record lists doubts.", "r²SCAN+rVV10": -0.05, "RPBE": -0.13, "PBEsol": -0.14}, {"member": "6 atoms", "note": "A reacted structure lies 0.5 eV lower in r²SCAN+rVV10. Its own record lists doubts.", "r²SCAN+rVV10": -0.11, "RPBE": -0.23, "PBEsol": 0.06}], "agreement": {"margin": 0.05, "all methods": {"on_each_member's_sign": {"agree": 1, "disagree": 2, "too_close_to_tell": 1}, "on_each_pair's_order": {"agree": 3, "disagree": 3}}, "RPBE against r²SCAN+rVV10": {"on_each_member's_sign": {"agree": 2, "disagree": 0, "too_close_to_tell": 2}, "on_each_pair's_order": {"agree": 4, "disagree": 2}, "mean_difference": -0.265, "mean_absolute_difference_as_percent_of_the_mean_size": 173.8, "mean_absolute_difference_in_changes_between_members_as_percent_of_their_mean_size": 110.6}, "PBEsol against r²SCAN+rVV10": {"on_each_member's_sign": {"agree": 1, "disagree": 1, "too_close_to_tell": 2}, "on_each_pair's_order": {"agree": 4, "disagree": 1, "too_close_to_tell": 1}, "mean_difference": 0.0475, "mean_absolute_difference_as_percent_of_the_mean_size": 60.7, "mean_absolute_difference_in_changes_between_members_as_percent_of_their_mean_size": 58.9}}}]}